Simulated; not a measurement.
{"title": "Ordered monolayers of R–SO₃H (R = phenyl) on bare Mo(110)", "method": "Plane-wave PAW DFT in VASP 6.6.1, at 0 K with no vibrations. rev-vdW-DF2 relaxed the structures, and r²SCAN+rVV10, optB88-vdW and BEEF-vdW are single points on those. The three vdW-DFs use VASP's recommended PAW datasets at 500 eV, and r²SCAN+rVV10 harder ones at 600 eV. The single points have real-space projectors, a dipole correction and on a metal a finer mesh of k-points than the relaxations. Smearing is Gaussian, of 0.15 eV on a metal and otherwise 0.03, and energies are extrapolated to none. At each density, rigid molecules with extended chains were packed from random starts, the learned potential PET-MAD-S with D3 relaxed and varied the best of those, and DFT relaxed the lowest few. The free molecule is the lowest of up to four conformers, with its chain extended. Further searches started with a ring lying flat on the face, and at each density also with an upright molecule beside it. That one had to stay bound to the face.", "known_errors": "This kind of calculation missed our marks against measured monolayers, each of which was compared at its measured density, or else at the one with the lowest energy per molecule. For 33 layers the change of work function was off by 0.5 to 0.6 eV (69 to 87%, by the functional), mostly too negative, which is about as poor as guessing one value. Only 8 of those were measured from a clean face, and there rev-vdW-DF2 was off by 0.4 eV (56%). The tilts of 22 were off by 23° (109%), mostly too large. The thicknesses of 13 were off by 18%, and the densities of 18 by 19%, both mostly too small. The energies are unchecked. A second, harder search of 55 random layers found a packing over 0.1 eV lower for 3 of them, by up to 0.3 eV (16%). It moved their changes of work function, which depend strongly on the packing, by about 0.14 eV (12%) on average, and by up to 1.6 eV. Finer k-points moved 16 layers' energies by at most 0.02 eV (0.3% on average). The layer is a perfect crystal with at most three molecules in its cell, on a flat face. So small a cell can space the heads unevenly, which overstates a layer's crowding. A real layer has disordered chains, domains and pinholes, and may rebuild the face, as thiolates do on Cu, Ag and Au by binding adatoms. The search started from the stated form of the head, with acidic protons free to move, so another form may be lower. No barrier to forming the layer, or to its falling apart, was calculated. The energies leave out the entropy that a gas loses on binding, and any solvent, so they don't by themselves say which density forms. ", "face": {"name": "bare Mo(110)", "made": "The slab was cut from the bulk crystal, with 4 atomic layers. The lowest 2 are held at the bulk's places. It keeps the lattice constants of r²SCAN+rVV10, and was relaxed again in each layer's own cell."}, "molecule": {"formula": "C₆H₆O₃S", "smiles": "OS(=O)(=O)c1ccccc1", "R": "phenyl"}, "equation": "R–SO₃H → RSO₃* + ½ H₂", "notation": "* marks what is on the face, and a negative energy is downhill from the clean face and the gas. A tilt is from the face's normal, and the thickness runs from the clean face's highest atom to each molecule's highest, both other than H, and is averaged over the cell's molecules. The change of work function is that of the vacuum level over the face, against that under the slab.", "layers": [{"molecules_per_nm²": 4.77, "area_per_molecule_Å²": 21.0, "molecules_in_the_cell": 2, "k_points": "5×8", "energy_of_the_equation_per_molecule_eV": {"rev-vdW-DF2": -2.9, "r²SCAN+rVV10": -3.16, "optB88-vdW": -3.15, "BEEF-vdW": -2.36}, "energy_per_area_in_rev-vdW-DF2_eV_per_nm²": -13.8, "change_of_work_function_eV": {"rev-vdW-DF2": -2.87, "r²SCAN+rVV10": -3.02, "optB88-vdW": -2.84, "BEEF-vdW": -2.73}, "work_function_of_the_clean_slab_eV": {"rev-vdW-DF2": 4.84, "r²SCAN+rVV10": 4.76, "optB88-vdW": 4.85, "BEEF-vdW": 4.8}, "tilt_of_each_tail_degrees": [4, 4], "thickness_Å": 7.2, "each_molecule's_bonds_to_the_face_Å": ["O–Mo 2.18, O–Mo 2.26, O–Mo 2.28", "O–Mo 2.19, O–Mo 2.25, O–Mo 2.26"], "packings_relaxed_with_the_potential": 78, "DFT's_other_packings_above_it_eV_per_molecule": [0.02, 0.03]}, {"molecules_per_nm²": 4.09, "area_per_molecule_Å²": 24.5, "molecules_in_the_cell": 2, "k_points": "5×8", "energy_of_the_equation_per_molecule_eV": {"rev-vdW-DF2": -2.86, "r²SCAN+rVV10": -3.1, "optB88-vdW": -3.1, "BEEF-vdW": -2.48}, "energy_per_area_in_rev-vdW-DF2_eV_per_nm²": -11.7, "change_of_work_function_eV": {"rev-vdW-DF2": -2.81, "r²SCAN+rVV10": -2.95, "optB88-vdW": -2.77, "BEEF-vdW": -2.64}, "work_function_of_the_clean_slab_eV": {"rev-vdW-DF2": 4.85, "r²SCAN+rVV10": 4.77, "optB88-vdW": 4.85, "BEEF-vdW": 4.8}, "tilt_of_each_tail_degrees": [3, 8], "thickness_Å": 7.2, "each_molecule's_bonds_to_the_face_Å": ["O–Mo 2.22, O–Mo 2.26, O–Mo 2.26", "O–Mo 2.22, O–Mo 2.26, O–Mo 2.28"], "packings_relaxed_with_the_potential": 78, "DFT's_other_packings_above_it_eV_per_molecule": [0.03, 0.03]}, {"molecules_per_nm²": 3.58, "area_per_molecule_Å²": 28.0, "molecules_in_the_cell": 2, "k_points": "5×7", "energy_of_the_equation_per_molecule_eV": {"rev-vdW-DF2": -3.08, "r²SCAN+rVV10": -3.38, "optB88-vdW": -3.1, "BEEF-vdW": -2.12}, "energy_per_area_in_rev-vdW-DF2_eV_per_nm²": -11.0, "change_of_work_function_eV": {"rev-vdW-DF2": -0.37, "r²SCAN+rVV10": -0.39, "optB88-vdW": -0.33, "BEEF-vdW": -0.19}, "work_function_of_the_clean_slab_eV": {"rev-vdW-DF2": 4.85, "r²SCAN+rVV10": 4.77, "optB88-vdW": 4.86, "BEEF-vdW": 4.8}, "tilt_of_each_tail_degrees": [91, 49], "thickness_Å": 5.2, "each_molecule's_bonds_to_the_face_Å": ["O–Mo 2.17, C–Mo 2.18, C–Mo 2.19, O–Mo 2.19, C–Mo 2.36, C–Mo 2.37, C–Mo 2.40, C–Mo 2.41, C–Mo 2.43, C–Mo 2.45, C–Mo 2.50, C–Mo 2.57", "O–Mo 2.20, O–Mo 2.30"], "packings_relaxed_with_the_potential": 77, "doubts": ["Some of these results are doubtful; see the notes after them."], "notes_on_the_results": {"doubts": ["A ring has leant over, and binds the metal through its own carbons, so its values are unlike an upright layer's, which in BEEF-vdW is often the lower."]}}], "between_the_densities": {"molecules_per_nm²_with_the_lowest_energy_per_molecule": {"rev-vdW-DF2": 3.58, "r²SCAN+rVV10": 3.58, "optB88-vdW": 4.77, "BEEF-vdW": 4.09}, "one_density_is_within_0.05_eV_of_the_lowest_in_every_method": false, "energy_of_each_added_molecule_eV": {"from 3.58 to 4.09 per nm²": {"rev-vdW-DF2": -1.3, "r²SCAN+rVV10": -1.1, "optB88-vdW": -3.1, "BEEF-vdW": -5.0}, "from 4.09 to 4.77 per nm²": {"rev-vdW-DF2": -3.1, "r²SCAN+rVV10": -3.6, "optB88-vdW": -3.5, "BEEF-vdW": -1.7}}, "note": "An added molecule's energy is a small difference between two layers, which magnifies their errors several times."}, "structure_of_one_layer": {"molecules_per_nm²": 4.77, "cell_Å": [[0.0, 7.701, 0.0], [-5.446, 0.0, 0.0], [0.0, 0.0, 30.0]], "atoms_Å": ["Mo -1.82 1.28 1.00 held", "Mo -0.91 2.57 3.22 held", "Mo -0.01 3.85 5.45", "Mo -4.59 5.16 7.61", "Mo -2.72 3.85 1.00 held", "Mo -1.82 5.13 3.22 held", "Mo -0.91 6.42 5.44", "Mo 0.05 -0.03 7.60", "Mo -3.63 6.42 1.00 held", "Mo -2.72 0.00 3.22 held", "Mo -1.82 1.28 5.48", "Mo -0.90 2.54 7.64", "Mo -4.54 1.28 1.00 held", "Mo -3.63 2.57 3.22 held", "Mo -2.72 3.85 5.47", "Mo -1.84 5.11 7.64", "Mo 0.00 3.85 1.00 held", "Mo -4.54 5.13 3.22 held", "Mo -3.63 6.42 5.44", "Mo -2.70 0.03 7.64", "Mo -0.91 6.42 1.00 held", "Mo 0.00 0.00 3.22 held", "Mo -4.53 1.28 5.45", "Mo -3.64 2.59 7.64", "O 0.00 -0.02 9.78", "S -1.14 0.80 10.25", "O -0.96 2.23 9.89", "O -2.46 0.23 9.88", "C -1.05 0.71 12.02", "C -2.08 1.25 12.78", "C -2.00 1.19 14.17", "C -0.90 0.58 14.78", "C 0.12 0.02 14.00", "C 0.05 0.08 12.61", "H -2.94 1.71 12.29", "H -2.80 1.63 14.77", "H -0.83 0.54 15.87", "H 0.97 -0.47 14.47", "H 0.84 -0.35 11.98", "O -3.59 2.89 9.87", "S -3.39 4.32 10.25", "O -2.08 4.90 9.87", "O -4.54 5.15 9.80", "C -3.45 4.38 12.01", "C -2.44 5.00 12.74", "C -2.54 5.04 14.13", "C -3.64 4.47 14.77", "C -4.65 3.85 14.03", "C -4.57 3.81 12.64", "H -1.58 5.44 12.21", "H -1.75 5.53 14.71", "H -3.71 4.50 15.86", "H -5.52 3.41 14.52", "H -5.35 3.34 12.03"]}, "run_times": ["rev-vdW-DF2 relaxation of a molecule in VASP, with the learned potential PET-MAD-S choosing the steps (16 atoms): 421 s on 32 vCPUs (Intel Xeon).", "single points of a molecule in VASP, in rev-vdW-DF2, optB88-vdW, BEEF-vdW (16 atoms): 269 s on 32 vCPUs (AMD EPYC).", "single points of a molecule in VASP, in r²SCAN+rVV10 (16 atoms): 225 s on 32 vCPUs (AMD EPYC).", "rev-vdW-DF2 relaxation of a molecule in VASP, with the learned potential PET-MAD-S choosing the steps (2 atoms): 160 s on 8 vCPUs (AMD EPYC).", "single points of a molecule in VASP, in rev-vdW-DF2, optB88-vdW, BEEF-vdW (2 atoms): 206 s on 8 vCPUs (AMD EPYC).", "single points of a molecule in VASP, in r²SCAN+rVV10 (2 atoms): 183 s on 8 vCPUs (AMD EPYC).", "search over packings with the learned potential PET-MAD-S and D3, 5 runs (54 to 62 atoms): 409 to 914 s each on 32 vCPUs (AMD EPYC, Intel Xeon).", "rev-vdW-DF2 relaxation in VASP, with the learned potential PET-MAD-S choosing the steps, 8 runs (54 to 62 atoms): 948 to 4,982 s each on 32 vCPUs (AMD EPYC, Intel Xeon).", "rev-vdW-DF2 relaxation in VASP, with the learned potential PET-MAD-S choosing the steps, 14 runs (16 to 32 atoms): 811 to 3,329 s each on 16 vCPUs (AMD EPYC, Intel Xeon).", "single points in VASP, in rev-vdW-DF2, optB88-vdW, BEEF-vdW, 5 runs (54 to 62 atoms): 2,387 to 3,765 s each on 32 vCPUs (AMD EPYC).", "single points in VASP, in rev-vdW-DF2, optB88-vdW, BEEF-vdW, 5 runs (24 to 32 atoms): 1,991 to 4,872 s each on 16 vCPUs (AMD EPYC, Intel Xeon).", "single points in VASP, in r²SCAN+rVV10, 6 runs (24 to 62 atoms): 2,876 to 5,181 s each on 32 vCPUs (AMD EPYC, Intel Xeon).", "single points in VASP, in rev-vdW-DF2, with spin, 3 runs (54 to 62 atoms): 497 to 1,036 s each on 32 vCPUs (AMD EPYC, Intel Xeon).", "search over packings with the learned potential PET-MAD-S and D3, 2 runs (31 atoms): 144 to 172 s each on 16 vCPUs (AMD EPYC, Intel Xeon)."]}